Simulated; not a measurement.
{"series": "Mo clusters on Si(100)-(2×1), with one NH₂ and one H on each dimer, and every NH₂ on the same side of the row", "what_changes": "the number of atoms", "about": "These values are gathered from the members' own records, and the series may have further members that aren't given here. A pair of members is compared in the methods that have both. The methods disagree on it if two put it in opposite orders, each by more than any stated margin, and it's otherwise too close to tell if one is within that margin. Signs are counted likewise. A percentage is null where the mean size is within the margin. Agreement between methods doesn't show that they're right.", "quantities": [{"quantity": "energy per atom over the bulk metal, in eV", "methods_and_checks": ["Slab DFT in our DFT code, on the lowest flat and heaped clusters that a search with learned potentials and DFT found. Each semilocal method relaxed those, and any hybrid's or VASP's values are single points. A positive binding is a gain. One that breaks or much stretches a bond of the slab counts as reacted, and is used only where no other was found, or where most clusters react. A cluster is heaped if an atom sits on top of others, or stands over 1.2 Å above one and clearly further from the slab, so an upright one counts. Any other is called flat, and can be tilted, puckered or even three-dimensional. Either may be a saddle. This method missed our own marks against measurements. In r²SCAN+rVV10, dimers' binding on metals had a median error of 47% (0.09 eV; always guessing the measured median gives 34%), too strong in 6 of 14, with the right sign in 10 of 11 changes over 0.1 eV. Lone atoms' binding, nearly all on metals, had a median error of 26% (0.53 eV; always guessing the measured median gives 15%), too strong in 21 of 26, with the right sign in 48 of 62 changes over 0.1 eV. Whether the flat cluster of six is the lower gave the observed wetting in 50 of 59 pairs, and wrongly said 'wets' in 9 and 'does not wet' in 0, while guessing that metals alone are wetted gets 50. No nitride, silica or passivated face was among these. The search can miss a form's lowest cluster, and the slab, its mesh or a sheet's cell can be too small. A search of twice the effort from another seed, on 25 random pairs whose surface mostly stays intact, ended over 0.1 eV lower for 8 of 129 structures and as much higher for 1 (by at most 1.2 eV, or 11% of that one's binding against free atoms). It found 6 forms that the first hadn't, and missed 3. With a denser mesh (and a metal one layer thicker) or a wider sheet, the binding per atom of 12 clusters of four against free atoms moved by at most 0.09 eV (2%). Heaped less flat moved by at most 0.11 eV (10% of its mean size), but for one case whose new search missed the lowest heap, by 2.0 eV."], "members": [{"member": "2 atoms", "note": "The cluster that the energies use lies wholly beneath the slab's top layer, so they say nothing of how the metal binds to this surface or wets it. The surface reacts, and a lower structure may well have been missed.", "r²SCAN+rVV10": 2.28, "PBEsol": 1.87, "rev-vdW-DF2": 2.16}, {"member": "3 atoms", "note": "The surface reacts, and a lower structure may well have been missed.", "r²SCAN+rVV10": 2.02, "PBEsol": 1.73, "rev-vdW-DF2": 1.95}], "agreement": {"margin": 0.04, "all methods": {"on_each_member's_sign": {"agree": 2, "disagree": 0}, "on_each_pair's_order": {"agree": 1, "disagree": 0}}, "PBEsol against r²SCAN+rVV10": {"on_each_member's_sign": {"agree": 2, "disagree": 0}, "on_each_pair's_order": {"agree": 1, "disagree": 0}, "mean_difference": -0.35, "mean_absolute_difference_as_percent_of_the_mean_size": 16.3, "mean_absolute_difference_in_changes_between_members_as_percent_of_their_mean_size": 46.2}, "rev-vdW-DF2 against r²SCAN+rVV10": {"on_each_member's_sign": {"agree": 2, "disagree": 0}, "on_each_pair's_order": {"agree": 1, "disagree": 0}, "mean_difference": -0.095, "mean_absolute_difference_as_percent_of_the_mean_size": 4.4, "mean_absolute_difference_in_changes_between_members_as_percent_of_their_mean_size": 19.2}}}]}